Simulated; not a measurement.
{"title": "Ordered monolayers of R–PO(OH)₂ (R = undec-10-enyl) on bare monoclinic ZrO₂(-111)", "method": "Plane-wave PAW DFT in VASP 6.6.1, at 0 K with no vibrations. rev-vdW-DF2 relaxed the structures, and r²SCAN+rVV10, optB88-vdW and BEEF-vdW are single points on those. The three vdW-DFs use VASP's recommended PAW datasets at 500 eV, and r²SCAN+rVV10 harder ones at 600 eV. The single points have real-space projectors, a dipole correction and on a metal a finer mesh of k-points than the relaxations. Smearing is Gaussian, of 0.15 eV on a metal and otherwise 0.03, and energies are extrapolated to none. At each density, rigid molecules with extended chains were packed from random starts, the learned potential PET-MAD-S with D3 relaxed and varied the best of those, and DFT relaxed the lowest few. The free molecule is the lowest of up to four conformers, with its chain extended. A second search on the potential began from the lowest arrangements of the heads and their protons that it had found with ethyl tails.", "known_errors": "This kind of calculation missed our marks against measured monolayers, each of which was compared at its measured density, or else at the one with the lowest energy per molecule. For 33 layers the change of work function was off by 0.5 to 0.6 eV (69 to 87%, by the functional), mostly too negative, which is about as poor as guessing one value. Only 8 of those were measured from a clean face, and there rev-vdW-DF2 was off by 0.4 eV (56%). The tilts of 22 were off by 23° (109%), mostly too large. The thicknesses of 13 were off by 18%, and the densities of 18 by 19%, both mostly too small. The energies are unchecked. A second, harder search of 55 random layers found a packing over 0.1 eV lower for 3 of them, by up to 0.3 eV (16%). It moved their changes of work function, which depend strongly on the packing, by about 0.14 eV (12%) on average, and by up to 1.6 eV. Finer k-points moved 16 layers' energies by at most 0.02 eV (0.3% on average). The layer is a perfect crystal with at most three molecules in its cell, on a flat face. So small a cell can space the heads unevenly, which overstates a layer's crowding. A real layer has disordered chains, domains and pinholes, and may rebuild the face, as thiolates do on Cu, Ag and Au by binding adatoms. The search started from the stated form of the head, with acidic protons free to move, so another form may be lower. No barrier to forming the layer, or to its falling apart, was calculated. The energies leave out the entropy that a gas loses on binding, and any solvent, so they don't by themselves say which density forms. ", "face": {"name": "bare monoclinic ZrO₂(-111)", "made": "The slab was cut from the bulk crystal, with 3 trilayers, of which the lowest is held. Its back is bare and relaxed. It keeps the lattice constants of r²SCAN+rVV10, and was relaxed again in each layer's own cell."}, "molecule": {"formula": "C₁₁H₂₃O₃P", "smiles": "OP(=O)(O)CCCCCCCCCC=C", "R": "undec-10-enyl"}, "equation": "R–PO(OH)₂ → RPO₃H* + H*", "notation": "* marks what is on the face, and a negative energy is downhill from the clean face and the gas. The H* is on one of the face's anions. A tilt is from the face's normal, and the thickness runs from the clean face's highest atom to each molecule's highest, both other than H, and is averaged over the cell's molecules. The change of work function is that of the vacuum level over the face, against that under the slab. It leaves out band bending.", "layers": [{"molecules_per_nm²": 4.51, "area_per_molecule_Å²": 22.2, "molecules_in_the_cell": 2, "k_points": "3×3", "energy_of_the_equation_per_molecule_eV": {"rev-vdW-DF2": -3.18, "r²SCAN+rVV10": -3.48, "optB88-vdW": -3.61, "BEEF-vdW": -2.4}, "energy_per_area_in_rev-vdW-DF2_eV_per_nm²": -14.3, "change_of_work_function_eV": {"rev-vdW-DF2": -0.79, "r²SCAN+rVV10": -0.71, "optB88-vdW": -0.79, "BEEF-vdW": -0.69}, "tilt_of_each_tail_degrees": [18, 12], "thickness_Å": 15.5, "gauche_bonds_within_the_cell's_tails": 0, "each_molecule's_bonds_to_the_face_Å": ["O–Zr 2.17, O–Zr 2.17", "O–Zr 2.21"], "packings_relaxed_with_the_potential": 480, "DFT's_other_packings_above_it_eV_per_molecule": [0.03, 0.13], "doubts": ["Some of these results are doubtful; see the notes after them."], "notes_on_the_results": {"doubts": ["A proton has passed between the cell's heads, which hold 0 and 2 acidic H, so the equation gives only their average form."]}}, {"molecules_per_nm²": 2.25, "area_per_molecule_Å²": 44.3, "molecules_in_the_cell": 1, "k_points": "3×3", "energy_of_the_equation_per_molecule_eV": {"rev-vdW-DF2": -4.08, "r²SCAN+rVV10": -4.52, "optB88-vdW": -4.51, "BEEF-vdW": -3.38}, "energy_per_area_in_rev-vdW-DF2_eV_per_nm²": -9.2, "change_of_work_function_eV": {"rev-vdW-DF2": -0.89, "r²SCAN+rVV10": -0.83, "optB88-vdW": -0.88, "BEEF-vdW": -0.78}, "tilt_of_each_tail_degrees": [69], "thickness_Å": 8.2, "gauche_bonds_within_the_cell's_tails": 0, "each_molecule's_bonds_to_the_face_Å": ["O–Zr 2.14, O–Zr 2.16, O–Zr 2.25"], "packings_relaxed_with_the_potential": 236, "DFT's_other_packings_above_it_eV_per_molecule": [0.03, 0.03], "notes_on_the_results": {"doubts": ["Protons moved as it relaxed. In each cell the molecules have given 2 to the face, where by the equation they give 1. The values are of the relaxed structure."]}}], "between_the_densities": {"molecules_per_nm²_with_the_lowest_energy_per_molecule": {"rev-vdW-DF2": 2.25, "r²SCAN+rVV10": 2.25, "optB88-vdW": 2.25, "BEEF-vdW": 2.25}, "one_density_is_within_0.05_eV_of_the_lowest_in_every_method": true, "energy_of_each_added_molecule_eV": {"from 2.25 to 4.51 per nm²": {"rev-vdW-DF2": -2.3, "r²SCAN+rVV10": -2.4, "optB88-vdW": -2.7, "BEEF-vdW": -1.4}}, "note": "An added molecule's energy is a small difference between two layers, which magnifies their errors several times."}, "structure_of_one_layer": {"molecules_per_nm²": 4.51, "cell_Å": [[6.32, 3.705, 0.0], [-5.65, 3.705, 0.0], [0.0, 0.0, 42.0]], "atoms_Å": ["O -3.97 3.23 1.00 held", "O 5.03 4.15 1.45 held", "O -1.21 4.24 1.54 held", "Zr -2.44 2.35 1.90 held", "O 2.58 4.36 1.93 held", "Zr 3.83 2.60 2.15 held", "Zr 0.66 3.83 2.43 held", "O 1.80 2.03 2.14 held", "Zr 0.59 0.35 2.43 held", "O 0.23 5.85 2.95 held", "O -0.56 2.26 3.15 held", "O -3.38 3.10 3.50 held", "O 3.76 2.95 4.15", "O 1.04 3.91 4.53", "O 0.24 0.30 4.75", "Zr -0.11 5.78 5.09", "O -1.40 4.16 5.25", "Zr -0.27 2.30 5.30", "Zr -3.36 3.55 5.51", "O -2.23 1.72 5.57", "Zr 2.82 3.85 5.79", "O 1.79 1.87 6.05", "O 1.66 5.68 6.33", "O 4.54 2.95 6.68", "O -0.28 2.66 7.37", "O -3.03 3.67 7.73", "O 2.44 3.70 7.93", "Zr 1.43 1.75 8.17", "O 0.20 0.14 8.53", "Zr 1.99 5.71 8.54", "Zr 4.53 3.34 8.75", "O -0.01 5.11 8.68", "Zr -1.25 3.51 9.03", "O -2.31 1.61 9.16", "O -2.49 5.42 9.52", "O 0.49 2.60 9.86", "O -4.54 2.23 10.69", "P -5.57 3.07 11.53", "O -4.96 4.48 11.76", "O -6.94 3.12 10.84", "C -5.70 2.27 13.15", "C -6.44 3.11 14.20", "C -6.39 2.50 15.61", "C -7.06 3.41 16.65", "C -6.99 2.88 18.08", "C -7.65 3.82 19.09", "C -7.55 3.34 20.54", "C -8.17 4.33 21.53", "C -7.99 3.93 23.01", "C -8.45 5.00 23.94", "C -9.29 4.86 24.98", "H -3.29 1.74 11.65", "H -4.67 2.08 13.49", "H -6.15 1.28 13.00", "H -6.00 4.12 14.25", "H -7.50 3.27 13.90", "H -6.85 1.50 15.62", "H -5.33 2.34 15.89", "H -6.59 4.41 16.61", "H -8.12 3.57 16.36", "H -7.47 1.88 18.13", "H -5.94 2.71 18.36", "H -8.71 3.97 18.83", "H -7.18 4.82 19.01", "H -8.03 2.35 20.64", "H -6.48 3.19 20.80", "H -9.25 4.45 21.32", "H -7.72 5.33 21.38", "H -6.92 3.73 23.18", "H -8.51 2.98 23.21", "H -8.06 6.01 23.73", "H -9.72 3.90 25.25", "H -9.56 5.72 25.59", "O -1.66 3.70 11.19", "P -1.74 2.98 12.53", "O -2.60 1.66 12.39", "O -0.37 2.56 13.13", "C -2.49 4.03 13.78", "C -2.53 3.38 15.17", "C -3.25 4.28 16.18", "C -3.20 3.73 17.60", "C -3.86 4.65 18.63", "C -3.74 4.13 20.06", "C -4.37 5.06 21.10", "C -4.23 4.53 22.52", "C -4.81 5.48 23.59", "C -4.82 4.87 24.96", "C -3.81 4.92 25.83", "H 0.10 1.76 12.59", "H -3.50 4.27 13.41", "H -1.93 4.97 13.80", "H -3.04 2.40 15.12", "H -1.50 3.17 15.51", "H -2.78 5.28 16.17", "H -4.30 4.43 15.87", "H -3.68 2.73 17.63", "H -2.14 3.55 17.89", "H -3.40 5.65 18.56", "H -4.92 4.79 18.37", "H -2.67 3.98 20.31", "H -4.21 3.13 20.13", "H -3.90 6.06 21.03", "H -5.44 5.22 20.86", "H -3.16 4.35 22.75", "H -4.72 3.54 22.60", "H -5.83 5.77 23.30", "H -4.22 6.41 23.59", "H -5.73 4.31 25.23", "H -2.88 5.45 25.61", "H -3.86 4.42 26.80", "H -2.50 5.42 10.50", "H 0.51 1.94 10.62"]}, "run_times": ["rev-vdW-DF2 relaxation of a molecule in VASP, with the learned potential PET-MAD-S choosing the steps, 3 runs (38 atoms): 414 to 546 s each on 32 vCPUs (AMD EPYC, Intel Xeon).", "single points of a molecule in VASP, in rev-vdW-DF2, optB88-vdW, BEEF-vdW (38 atoms): 464 s on 32 vCPUs (AMD EPYC).", "single points of a molecule in VASP, in r²SCAN+rVV10 (38 atoms): 563 s on 32 vCPUs (AMD EPYC).", "search over packings with the learned potential PET-MAD-S and D3, 10 runs (62 to 112 atoms): 543 to 1,205 s each on 32 vCPUs (AMD EPYC, Intel Xeon).", "rev-vdW-DF2 relaxation in VASP, with the learned potential PET-MAD-S choosing the steps, 6 runs (74 to 112 atoms): 550 to 1,071 s each on 32 vCPUs (AMD EPYC).", "rev-vdW-DF2 relaxation in VASP, with the learned potential PET-MAD-S choosing the steps, 3 runs (36 atoms): 517 to 838 s each on 16 vCPUs (AMD EPYC, Intel Xeon).", "single points in VASP, in rev-vdW-DF2, optB88-vdW, BEEF-vdW, 2 runs (74 to 112 atoms): 372 to 598 s each on 32 vCPUs (AMD EPYC).", "single points in VASP, in r²SCAN+rVV10, 3 runs (36 to 112 atoms): 807 to 1,275 s each on 32 vCPUs (AMD EPYC, Intel Xeon).", "single points in VASP, in rev-vdW-DF2, with spin, 2 runs (74 to 112 atoms): 498 to 805 s each on 32 vCPUs (AMD EPYC, Intel Xeon).", "single points in VASP, in rev-vdW-DF2, optB88-vdW, BEEF-vdW (36 atoms): 1,138 s on 16 vCPUs (AMD EPYC).", "search over packings with the learned potential PET-MAD-S and D3, 10 runs (49 to 74 atoms): 247 to 552 s each on 16 vCPUs (AMD EPYC, Intel Xeon)."]}